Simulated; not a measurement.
{"reaction": "MoH2Cp2 + Al(CH3)3 → MoH(CH3)Cp2 + AlH(CH3)2", "what": "Exchange of ligands in the gas: H on Mo changes places with CH3 on the Al of Al(CH3)3.", "abbreviations": {"Cp": "cyclopentadienyl, C5H5"}, "about": "One reaction of two uncharged molecules in the gas. The first is a precursor for atomic layer or chemical vapour deposition, a fragment of one or the product of its earlier exchanges, and the other a co-reactant, etchant, by-product or radical that it may meet. Such reactions run where doses overlap, and are only analogues of those on a surface. The reaction was listed by rule, so the same pair may react faster in another way, and its molecules may never have been made. Each is taken as a monomer, though some, such as BH3 and many of Al's, dimerise. Formulas show which atoms are joined, and no multiple bonds.", "method": {"program": "PySCF 2.15.1, in Gaussian basis sets with density fitting. Elements beyond Kr have scalar-relativistic core potentials, and lighter ones no relativity.", "search": "The learned potential OrbMol-v2 searched each molecule's shapes, conformers and spins. It sought the path from random guesses with the bonds half made, and by drawing the free molecules together, and followed each saddle down on both sides. Isomers of one complex are taken to interconvert freely.", "structures": "The lowest few forms of each molecule and the lowest path's saddles were relaxed in ωB97X-D3(BJ), in def2-TZVP with def2-SVP on C and H. So were that path's intermediates, and the reactants' complex and the deepest one where the potential binds them by over 34 kJ/mol, in one whole spin. That functional also gave the harmonic vibrations (by finite differences), the dipoles, the Mayer bond orders and the Hirshfeld charges, whose free atoms are spherical, spin-restricted Hartree–Fock ones.", "energies": "Single points on those structures in def2-TZVPD, with no counterpoise correction. ωB97M-V is the main method, and each molecule has the spin that is lowest in it. Open shells are unrestricted, and so is a singlet saddle, pair's complex or molecule with a partly filled d shell, where ωB97X-D3(BJ) finds that lower. Those states were tested for stability only in that functional, from which the others start. The d⁰ molecules of Cr, Ru and Os were tested too, unless a doubt says otherwise, but are taken as open shells only where all four functionals prefer that by 8 kJ/mol or more, since exact exchange favours it. Other singlet molecules are restricted and untested. r²SCAN has no exact exchange, and usually puts barriers too low. Spin–orbit coupling is left out, but for the levels of free O, OH and halogen atoms, which are from separate first-order PBE0 runs in our DFT code.", "thermal_terms": "Ideal gases at 1 bar, of rigid rotors with unscaled harmonic vibrations, each in one conformer. The entropy of modes under about 100 cm⁻¹ is damped by Grimme's formula. All the methods share these terms.", "rates": "Transition-state theory from the free reactants over each saddle, with Eckart's tunnelling. That is in series with their meeting, as hard spheres 5 Å across, and with the products' parting, by detailed balance with such a meeting (or for a single product, with its falling apart at kT/h). They're forward rates, in the limit of high pressure, with any complex in a steady state. An error of 10 kJ/mol changes one eightfold at 300 °C. The shared entropies' error can be tenfold too, and isn't in the spread."}, "known_errors": ["Against measurements on small molecules, ωB97M-V missed three of our five marks. Its reaction enthalpies are off by 7 kJ/mol on average (8%) in 27 cases with no transition metal, which passed, and by 20 (24%) in 14 with one, which missed. Its 16 rates of abstraction are off threefold on average, which passed. Its 12 other rates are off twentyfold, and their changes between like cases by 106%, which missed. The worst are its only two of transition metals: Ti(NMe2)4 with NH3 is ten million times too slow, for no known reason, and Fe(CO)4 with H2, which changes spin, 20,000 times too fast. Its 20 activation energies are off by 7 kJ/mol (42%), which missed. In that order CCSD(T), which lacks that Ti case, is off by 6%, 16%, elevenfold, eightfold and 21%. Four more cases have no calculated rate. Nearly all the rates are of silanes and germanes, and none is of Mo, W, Ru, Rh or Ir, nor of an exchange between centres, a silylation, an addition to an oxo or a transfer of O.", "In 47 random cases with a rate, most of them small, a separate search from other random starts gave one over ten times higher in 1 (2%), by 300,000 times, and over ten times lower in 2.", "DFT refines only the potential's lowest saddle for a stage, unless that fails. "], "molecules": {"MoH2Cp2": {"spin": "singlet", "reacting_bonds": ["Mo–H 1.67 Å, order 0.84"], "charges_e": ["Mo +0.35"], "dipole_D": 1.38, "symmetry_number": 2}, "Al(CH3)3": {"spin": "singlet", "reacting_bonds": ["Al–C 1.96 Å, order 1.05"], "dipole_D": 0.01, "symmetry_number": 6}, "MoH(CH3)Cp2": {"spin": "singlet", "reacting_bonds": ["Mo–C 2.23 Å, order 0.96"], "charges_e": ["Mo +0.42"], "dipole_D": 1.85, "symmetry_number": 1}, "AlH(CH3)2": {"spin": "singlet", "reacting_bonds": ["Al–H 1.59 Å, order 0.94"], "charges_e": ["Al +0.55"], "dipole_D": 0.75, "symmetry_number": 2}}, "reaction_enthalpy_at_298_K_kJ_mol": {"ωB97M-V": 83.3, "PW6B95-D3(BJ)": 80.1, "PBE0-D3(BJ)": 85.5, "r²SCAN-D4": 84.1, "range": "5.4 kJ/mol, 6% of their mean size", "signs": "agree"}, "of_which_zero_point_kJ_mol": 2.2, "reaction_entropy_at_298_K_J_mol_K": -2.2, "ωB97M-V_reaction_free_energy_at_1_bar_kJ_mol": {"100 °C": 83.9, "200 °C": 83.7, "300 °C": 83.5, "400 °C": 83.3}, "paths": [{"whole_spin": "singlet", "tries": 232, "path": "The lowest found. A lower one may exist.", "stages": [{"saddle_between": "the reactants' complex and the products' complex, by descents in DFT", "imaginary_mode_cm-1": "498i", "enthalpy_over_the_free_reactants_at_298_K_kJ_mol": {"ωB97M-V": 140.8, "PW6B95-D3(BJ)": 124.4, "PBE0-D3(BJ)": 135.4, "r²SCAN-D4": 132.2, "range": "16.4 kJ/mol, 12% of their mean size", "signs": "agree"}, "of_which_zero_point_kJ_mol": 5.3, "entropy_at_298_K_J_mol_K": -191.6, "parting": ["Mo–H 2.55 Å, order 0.22", "Al–C 2.06 Å, order 0.79"], "forming": ["Mo–C 2.93 Å, order 0.28", "Al–H 1.63 Å, order 0.68"], "other_bonds_between_the_two": ["Mo–Al 3.25 Å, order 0.17"], "charge_on_the_first_reactants_atoms_e": 0.42, "structure_Å": "Mo 0.00 0.00 0.00; C -0.16 -1.99 0.97; H -0.59 -2.15 1.96; C 1.21 -1.74 0.66; H 2.02 -1.67 1.38; C 1.36 -1.69 -0.76; H 2.27 -1.48 -1.32; C 0.08 -1.92 -1.32; H -0.16 -1.85 -2.38; C -0.86 -2.11 -0.28; H -1.92 -2.32 -0.40; C 1.28 0.98 1.54; H 2.07 0.47 2.07; C -0.09 1.05 1.95; H -0.53 0.62 2.85; C -0.77 1.90 1.02; H -1.82 2.19 1.06; C 0.17 2.32 0.05; H -0.06 2.90 -0.85; C 1.43 1.76 0.35; H 2.34 1.89 -0.24; H 1.13 0.68 -2.18; H -1.61 -0.05 0.27; Al -0.17 1.00 -3.09; C -0.19 2.92 -3.62; H -0.24 3.67 -2.80; H 0.71 3.17 -4.21; H -1.06 3.12 -4.26; C -0.27 -0.24 -4.64; H -1.14 0.03 -5.27; H -0.38 -1.32 -4.41; H 0.62 -0.15 -5.28; C -1.95 0.72 -2.07; H -2.33 1.42 -1.32; H -2.41 1.04 -3.02; H -2.37 -0.28 -1.87"}], "lowest_complexes_found": [{"what": "the reactants' complex", "enthalpy_over_the_free_reactants_at_298_K_kJ_mol": {"ωB97M-V": -71.5, "PW6B95-D3(BJ)": -78.2, "PBE0-D3(BJ)": -74.1, "r²SCAN-D4": -69.7, "range": "8.5 kJ/mol, 12% of their mean size", "signs": "agree"}, "entropy_at_298_K_J_mol_K": -185.6, "parting": ["Mo–H 1.67 Å, order 0.68", "Al–C 1.98 Å, order 1.03"], "forming": ["Mo–C 4.04 Å, order 0.00", "Al–H 1.96 Å, order 0.17"], "other_bonds_between_the_two": ["Mo–Al 3.05 Å, order 0.31"], "charge_on_the_first_reactants_atoms_e": 0.37}]}], "rates": {"°C": [100, 200, 300, 400], "log10_rate_constant_cm3_per_molecule_and_s": {"ωB97M-V": [-36.1, -31.7, -28.9, -26.8], "PW6B95-D3(BJ)": [-33.8, -29.9, -27.4, -25.6], "PBE0-D3(BJ)": [-35.3, -31.1, -28.4, -26.4], "r²SCAN-D4": [-34.9, -30.8, -28.1, -26.2], "range": [2.3, 1.8, 1.5, 1.2]}, "ωB97M-V_log10_chance_per_collision": [-26.5, -22.3, -19.4, -17.4], "ωB97M-V_limited_at_300_°C_by": "a saddle", "ωB97M-V_tunnelling_factor_at_the_highest_saddle": [1.2, 1.1, 1.1, 1.1]}, "run_times": ["search over shapes, conformers and spins, with the learned potential OrbMol-v2, 3 runs (10 to 23 atoms): 15 to 127 s each on 4 vCPUs (AMD EPYC, Intel Xeon).", "ωB97X-D3(BJ) relaxations and vibrations, and single points in four functionals, in PySCF, 2 runs (23 to 26 atoms): 2,501 to 4,041 s each on 8 vCPUs (AMD EPYC).", "ωB97X-D3(BJ) relaxations and vibrations, and single points in four functionals, in PySCF, 2 runs (10 to 13 atoms): 106 to 320 s each on 4 vCPUs (AMD EPYC).", "search over shapes, conformers and spins, with the learned potential OrbMol-v2 (26 atoms): 230 s on 16 vCPUs (AMD EPYC).", "search for a reaction's path, with the learned potential OrbMol-v2, 2 runs (36 atoms): 3,069 to 5,036 s each on 16 vCPUs (AMD EPYC).", "ωB97X-D3(BJ) saddle search and vibrations, and single points in four functionals, in PySCF (36 atoms): 9,752 s on 16 vCPUs (AMD EPYC).", "ωB97X-D3(BJ) relaxation of a complex, its vibrations, and single points in four functionals, in PySCF (36 atoms): 6,194 s on 16 vCPUs (AMD EPYC)."]}